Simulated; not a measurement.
{"material": "P2₁/m MoTe₂(001) on F-43m CdSe(110)", "family": "metals on semiconductors and insulators", "design": {"substrate": "CdSe F-43m", "film": "MoTe2 P2_1/m", "fit": 1}, "method": "One abrupt interface between two stoichiometric slabs in vacuum, at 0 K, with the film strained to the substrate. Indices are on the axes of each space group's standard setting. Each crystal was relaxed beforehand in r²SCAN+rVV10 in VASP. The learned potential PET-MAD ranked its faces and endings, and with D3 chose the arrangement, and but for magnetic metals and some other magnets set the film's thinning and inner displacements and each slab's far face, which DFT holds as they are. r²SCAN+rVV10 in our DFT code (PAW, 480 eV, dipole correction) relaxed up to 6 Å on each side of the interface, and the same atoms of each slab alone, for up to three pairs of endings. The values are those of the pair with the highest work of separation less the cost of its two cuts, which is the potential's less what the bare slabs gain in DFT. Band edges are those of the unstrained bulk crystals in HSE06, plus any spin–orbit shift from r²SCAN in VASP, lined up by the atoms' potentials in each slab's middle, and followed to the interface along any field there.", "check_against_measurements": {"summary": "The barriers were compared with published measurements on 249 pairs, whatever face was measured and with a pair's two barriers related by its measured gap, and were 0.45 eV off for electrons and 0.53 for holes (root mean square), with the largest misses on wide gaps. Their differences between two substrates under one metal beat predicting none, though for electrons only narrowly without the gaps of over 5 eV, but those between two metals on one substrate didn't: they were 0.44 eV off against 0.38, though 70% of those measured at 0.2 eV or more had the right sign. The works were compared with those of 62 pairs, mostly from liquid drops on ceramics or glass and then raised by 28% (the median by which the solid metals' calculated surface energies exceed their liquids' measured surface tensions), and were 0.76 J/m² too high on average, most of all on nitrides, SiC and diamond, and their differences were worse than predicting none (1.04 against 0.54 J/m²). The dipole is unchecked. Where two metals' barriers were calculated to differ by 0.65 eV or more, the measured difference was typically a third of that, so a ranking of metals is the calculation's, and may not hold in real contacts. The 25 electron barriers that were calculated at 0.6 eV or less, with 1.5 eV or more for holes, were 0.5 eV too low on average. About a fifth of the library was added after this comparison: most of its magnets, ordered alloys and semimetals, every crystal of over 24 atoms, and those with Pr, Nd or a noble gas. Eleven electron barriers with those metals, seven of them Cr's, were then 0.77 eV off, or 0.43 without Cr on BN, which was 2.2 eV too low. Three more were stopped unfinished.", "properties": {"electron barrier": {"bar": "missed, with an error in a change of substrate of 0.63 eV, against a bar of 0.40 and 1.31 for predicting no change", "least_change_taken_as_resolved": "0.65 eV"}, "hole barrier": {"bar": "missed, with an error in a change of substrate of 0.80 eV, against a bar of 0.40 and 1.71 for predicting no change", "least_change_taken_as_resolved": "0.8 eV"}}, "failed": {"a barrier's change between two metals on one substrate": "an error of 0.44 eV, against a bar of 0.40 and 0.38 for predicting no change", "work of separation": "an error in a change of 1.04 J/m², against a bar of 0.45 and 0.54 for predicting no change"}}, "known_limit": "Against measurements of liquid metals on crystals with a gap, this method's works of separation did worse than predicting no change. They are those of ideal, clean faces, and can be many times the measured ones, above all on diamond, SiC and nitrides. Our DFT code often warns that a k-mesh, which is shifted off Γ, lacks the crystal's symmetry. For 107 bulk crystals with that warning, the HSE06 gaps were within 0.1 eV of VASP's. Its effect on the slabs is untested.", "warnings": ["Nothing tests how far the two crystals would react in time, or whether this interface could be grown. Other faces, endings or oxygen contents can give very different values."], "caution": "Some of these results are doubtful; see the notes after them.", "substrate": {"formula": "CdSe", "space_group": "F-43m", "lattice_lengths_A": [6.111, 6.111, 6.111], "face": "(110)", "cells_in_the_ending": 1, "outer_planes_before_relaxing": "CdSe, CdSe at 2.2 Å", "on_the_relaxed_bare_face": "each element's outermost atom lies at a depth of 0.0 Å for Se and 0.7 Å for Cd", "hse06_gap_eV": 1.39, "r2scan_rvv10_gap_without_spin_orbit_coupling_eV": 1.01, "spin_orbit_coupling_included": true, "bare_ionisation_energy_eV": 6.18, "bare_electron_affinity_eV": 4.79}, "film": {"formula": "MoTe2", "space_group": "P2_1/m", "lattice_lengths_A": [6.331, 3.497, 14.167], "face": "(001)", "cells_in_the_ending": 1, "outer_planes_before_relaxing": "Te, Te at 0.6 Å, Mo₂ at 2.1 Å", "on_the_relaxed_bare_face": "each element's outermost atom lies at a depth of 0.0 Å for Te and 1.9 Å for Mo", "note": "The lattice lengths are the unstrained crystal's, and the bare levels the strained film's.", "bare_work_function_eV": 4.81}, "fit": "6 cells of MoTe₂(001) on 5 of CdSe(110), with [010] along [1-11], in 132.0 Å² and 182 atoms; the film is strained by +0.9% and −1.5% in the plane and +0.7% along its normal", "values": {"electron_barrier_eV": 0.2, "hole_barrier_eV": 1.19, "work_of_separation_J_per_m2": 0.23, "shortest_distance_across_A": 3.61, "interface_dipole_eV": -0.18}, "standard_errors": {"electron_barrier_eV": 0.2, "hole_barrier_eV": 0.2, "interface_dipole_eV": 0.2}, "definitions": {"electron_barrier_eV": "The substrate's conduction edge less the Fermi level.", "hole_barrier_eV": "The Fermi level less the substrate's valence edge.", "work_of_separation_J_per_m2": "The energy to part the interface into two relaxed slabs, with the film still strained.", "shortest_distance_across_A": "The shortest distance between an atom of the substrate and one of the film.", "interface_dipole_eV": "How far joining raises the film's levels against the substrate's, from where a common vacuum level puts them.", "standard_errors": "Rough allowances for tied endings, a field in a slab, charge in r²SCAN's bands or a semimetal's gap on the k-mesh. They aren't statistical, and leave out the method's own error."}, "search": ["the learned potential PET-MAD, with D3's dispersion, relaxed 32 placings of 2 pairs of endings, and has a work of separation of 0.28 J/m² for this one", "CdSe ends, before relaxing and in one cell of its face, in CdSe, CdSe at 2.2 Å", "MoTe₂ ends, before relaxing and in one cell of its face, in Te, Te at 0.6 Å, Mo₂ at 2.1 Å"], "other_endings": ["in the same DFT with MoTe₂ ending in another arrangement of the same planes, which ranks 0.01 J/m² behind: electron barrier 0.21 eV, hole barrier 1.18 eV, dipole −0.18 eV and work of separation 0.23 J/m², with a bare work function of 4.83 eV for MoTe₂ and Te–Se nearest across (its joined cell's furthest atom, of Cd, moved 0.68 Å; less sure, for charge in r²SCAN's own bands)", "another pair of endings ties with the first, in this ranking or in the potential's alone, so its values could have come first"], "bonding": "shortest distance across 3.61 Å (Te–Se, the film's atom first); contacts within 1.17 times their covalent radii and 0.7 Å of both atoms' shortest: none", "structure": {"cell_A": [[-8.642, 6.111, 0.0], [-4.321, -12.222, 0.0], [0.0, 0.0, 50.4]], "symbols": "Cd Se Cd Se Cd Se Cd Se Cd Se Cd Se Cd Se Cd Se Cd Se Cd Se Cd Se Cd Se Cd Se Cd Se Cd Se Cd Se Cd Se Cd Se Cd Se Cd Se Cd Se Cd Se Cd Se Cd Se Cd Se Cd Se Cd Se Cd Se Cd Se Cd Se Cd Se Cd Se Cd Se Cd Se Cd Se Cd Se Cd Se Cd Se Cd Se Cd Se Cd Se Cd Se Cd Se Cd Se Cd Se Cd Se Cd Se Cd Se Cd Se Cd Se Cd Se Cd Se Cd Se Cd Se Cd Se Te Te Mo Mo Te Te Te Te Mo Mo Te Te Te Te Mo Mo Te Te Te Te Mo Mo Te Te Te Te Mo Mo Te Te Te Te Mo Mo Te Te Te Te Mo Mo Te Te Te Te Mo Mo Te Te Te Te Mo Mo Te Te Te Te Mo Mo Te Te Te Te Mo Mo Te Te Te Te Mo Mo Te Te", "substrate_atoms": 110, "positions_from_the_learned_potential_A": [[-8.64, -5.63, 7.98], [-6.48, -4.42, 7.24], [-6.48, -3.04, 9.47], [-8.64, -1.51, 9.64], [-8.64, -6.07, 11.79], [-6.48, -4.54, 11.71], [-6.48, -3.06, 13.9], [-8.64, -1.53, 13.9], [-8.64, -6.11, 16.06], [-6.48, -4.58, 16.06], [-6.48, -3.06, 18.22], [-8.64, -1.53, 18.22], [-8.64, -6.11, 20.38], [-6.48, -4.58, 20.38], [-6.48, -3.06, 22.54], [-8.64, -1.53, 22.54], [-8.63, -6.1, 24.67], [-6.48, -4.56, 24.73], [-6.45, -3.09, 26.95], [-8.6, -1.55, 26.78], [-8.6, -5.68, 28.58], [-6.46, -4.39, 29.23], [-8.64, 0.48, 7.98], [-6.48, 1.69, 7.24], [-6.48, 3.07, 9.47], [-8.64, 4.6, 9.64], [-8.64, 0.04, 11.79], [-6.48, 1.57, 11.71], [-6.48, 3.06, 13.9], [-8.64, 4.58, 13.9], [-8.64, -0.0, 16.06], [-6.48, 1.53, 16.06], [-6.48, 3.06, 18.22], [-8.64, 4.58, 18.22], [-8.64, -0.0, 20.38], [-6.48, 1.53, 20.38], [-6.48, 3.06, 22.54], [-8.64, 4.58, 22.54], [-8.61, 0.04, 24.65], [-6.47, 1.58, 24.74], [-6.46, 3.07, 26.96], [-8.63, 4.59, 26.81], [-8.59, 0.39, 28.48], [-6.48, 1.69, 29.19], [-4.32, -5.63, 7.98], [-2.15, -4.42, 7.24], [-2.16, -3.04, 9.47], [-4.32, -1.51, 9.64], [-4.32, -6.07, 11.79], [-2.16, -4.54, 11.71], [-2.16, -3.06, 13.9], [-4.32, -1.53, 13.9], [-4.32, -6.11, 16.06], [-2.16, -4.58, 16.06], [-2.16, -3.06, 18.22], [-4.32, -1.53, 18.22], [-4.32, -6.11, 20.38], [-2.16, -4.58, 20.38], [-2.16, -3.06, 22.54], [-4.32, -1.53, 22.54], [-4.32, -6.09, 24.67], [-2.15, -4.57, 24.71], [-2.17, -3.04, 26.89], [-4.32, -1.51, 26.83], [-4.33, -5.72, 28.62], [-2.13, -4.46, 29.06], [-4.32, 0.48, 7.98], [-6.48, -10.53, 7.24], [-6.48, -9.15, 9.47], [-8.64, -7.62, 9.64], [-4.32, 0.04, 11.79], [-6.48, -10.65, 11.71], [-6.48, -9.17, 13.9], [-8.64, -7.64, 13.9], [-4.32, -0.0, 16.06], [-2.16, 1.53, 16.06], [-6.48, -9.17, 18.22], [-8.64, -7.64, 18.22], [-4.32, 0.0, 20.38], [-2.16, 1.53, 20.38], [-6.48, -9.17, 22.54], [-8.64, -7.64, 22.54], [-4.32, 0.03, 24.66], [-6.48, -10.66, 24.74], [-6.47, -9.18, 26.96], [-8.62, -7.62, 26.86], [-4.32, 0.4, 28.59], [-6.46, -10.56, 29.19], [-4.32, -11.74, 7.98], [-10.8, -4.42, 7.24], [-10.8, -3.04, 9.47], [-4.32, -7.62, 9.64], [-4.32, -12.18, 11.79], [-10.8, -4.54, 11.71], [-10.8, -3.06, 13.9], [-4.32, -7.64, 13.9], [0.0, 0.0, 16.06], [-10.8, -4.58, 16.06], [-10.8, -3.06, 18.22], [-4.32, -7.64, 18.22], [-8.64, 6.11, 20.38], [-10.8, -4.58, 20.38], [-10.8, -3.06, 22.54], [-4.32, -7.64, 22.54], [-4.32, -12.19, 24.66], [-10.79, -4.56, 24.71], [-10.81, -3.01, 26.87], [-4.34, -7.61, 26.84], [-4.3, -11.81, 28.52], [-10.78, -4.39, 29.07], [-4.04, 2.0, 43.16], [-7.99, -6.64, 42.6], [-5.85, 2.5, 41.21], [-7.43, -8.9, 41.0], [-5.29, 0.23, 39.64], [-9.25, -8.41, 39.05], [-6.97, 0.94, 36.22], [-3.74, 2.43, 35.63], [-5.16, 0.44, 34.27], [-8.56, -7.54, 34.07], [-5.69, 2.71, 32.7], [-6.79, -7.99, 32.08], [-7.64, -3.09, 43.16], [-7.27, 0.49, 42.6], [-9.45, -2.6, 41.21], [-6.71, -1.77, 41.0], [-8.89, -4.86, 39.64], [-8.53, -1.28, 39.05], [-10.59, -4.15, 36.21], [-7.35, -2.66, 35.62], [-8.79, -4.65, 34.27], [-7.87, -0.4, 34.06], [-9.31, -2.39, 32.65], [-6.08, -0.89, 32.09], [-1.16, -0.04, 43.16], [-5.11, -8.68, 42.6], [-2.97, 0.46, 41.21], [-4.55, -10.94, 41.0], [-2.41, -1.81, 39.64], [-6.37, -10.44, 39.05], [-4.08, -1.09, 36.22], [-0.87, 0.41, 35.61], [-2.28, -1.59, 34.25], [-5.75, -9.54, 34.06], [-2.85, 0.68, 32.68], [-3.96, -10.03, 32.09], [-4.76, -5.13, 43.16], [-4.39, -1.55, 42.6], [-6.57, -4.63, 41.21], [-3.83, -3.81, 41.0], [-6.01, -6.9, 39.64], [-5.65, -3.32, 39.05], [-7.68, -6.18, 36.22], [-4.46, -4.69, 35.62], [-5.85, -6.7, 34.27], [-5.01, -2.41, 34.07], [-6.44, -4.43, 32.76], [-3.23, -2.89, 32.08], [-6.92, 4.04, 43.16], [-10.87, -4.6, 42.6], [-8.73, 4.53, 41.21], [-10.31, -6.86, 41.0], [-8.17, 2.27, 39.64], [-12.13, -6.37, 39.05], [-1.21, -3.14, 36.19], [-6.62, 4.48, 35.58], [-8.03, 2.47, 34.25], [-11.53, -5.45, 34.04], [-8.6, 4.74, 32.64], [-9.68, -6.01, 32.13], [-10.52, -1.06, 43.16], [-1.51, -3.58, 42.6], [-3.69, -6.67, 41.21], [-9.59, 0.27, 41.0], [-11.77, -2.83, 39.64], [-2.76, -5.35, 39.05], [-4.79, -8.24, 36.22], [-10.23, -0.61, 35.58], [-11.65, -2.61, 34.24], [-2.17, -4.43, 34.03], [-3.57, -6.46, 32.62], [-8.96, 1.14, 32.12]], "relaxed_positions_A": [[-8.64, -5.63, 7.98], [-6.48, -4.42, 7.24], [-6.48, -3.04, 9.47], [-8.64, -1.51, 9.64], [-8.64, -6.07, 11.79], [-6.48, -4.54, 11.71], [-6.48, -3.06, 13.9], [-8.64, -1.53, 13.9], [-8.64, -6.11, 16.06], [-6.48, -4.58, 16.06], [-6.48, -3.06, 18.22], [-8.64, -1.53, 18.22], [-8.64, -6.11, 20.38], [-6.48, -4.58, 20.38], [-6.48, -3.06, 22.54], [-8.64, -1.53, 22.54], [-8.64, -6.1, 24.68], [-6.48, -4.56, 24.71], [-6.45, -3.1, 26.94], [-8.61, -1.56, 26.77], [-8.62, -5.68, 28.56], [-6.46, -4.41, 29.21], [-8.64, 0.48, 7.98], [-6.48, 1.69, 7.24], [-6.48, 3.07, 9.47], [-8.64, 4.6, 9.64], [-8.64, 0.04, 11.79], [-6.48, 1.57, 11.71], [-6.48, 3.06, 13.9], [-8.64, 4.58, 13.9], [-8.64, 0.0, 16.06], [-6.48, 1.53, 16.06], [-6.48, 3.06, 18.22], [-8.64, 4.58, 18.22], [-8.64, 0.0, 20.38], [-6.48, 1.53, 20.38], [-6.48, 3.06, 22.54], [-8.64, 4.58, 22.54], [-8.62, 0.04, 24.65], [-6.47, 1.57, 24.73], [-6.47, 3.06, 26.96], [-8.64, 4.58, 26.81], [-8.6, 0.38, 28.47], [-6.49, 1.68, 29.19], [-4.32, -5.63, 7.98], [-2.15, -4.42, 7.24], [-2.16, -3.04, 9.47], [-4.32, -1.51, 9.64], [-4.32, -6.07, 11.79], [-2.16, -4.54, 11.71], [-2.16, -3.06, 13.9], [-4.32, -1.53, 13.9], [-4.32, -6.11, 16.06], [-2.16, -4.58, 16.06], [-2.16, -3.06, 18.22], [-4.32, -1.53, 18.22], [-4.32, -6.11, 20.38], [-2.16, -4.58, 20.38], [-2.16, -3.06, 22.54], [-4.32, -1.53, 22.54], [-4.32, -6.09, 24.67], [-2.16, -4.56, 24.71], [-2.17, -3.04, 26.9], [-4.33, -1.51, 26.84], [-4.33, -5.72, 28.6], [-2.13, -4.48, 29.08], [-4.32, 0.48, 7.98], [-6.48, -10.53, 7.24], [-6.48, -9.15, 9.47], [-8.64, -7.62, 9.64], [-4.32, 0.04, 11.79], [-6.48, -10.65, 11.71], [-6.48, -9.17, 13.9], [-8.64, -7.64, 13.9], [-4.32, 0.0, 16.06], [-2.16, 1.53, 16.06], [-6.48, -9.17, 18.22], [-8.64, -7.64, 18.22], [-4.32, 0.0, 20.38], [-2.16, 1.53, 20.38], [-6.48, -9.17, 22.54], [-8.64, -7.64, 22.54], [-4.32, 0.03, 24.67], [-6.48, -10.66, 24.73], [-6.48, -9.2, 26.96], [-8.63, -7.63, 26.85], [-4.32, 0.42, 28.59], [-6.46, -10.57, 29.19], [-4.32, -11.74, 7.98], [-10.8, -4.42, 7.24], [-10.8, -3.04, 9.47], [-4.32, -7.62, 9.64], [-4.32, -12.18, 11.79], [-10.8, -4.54, 11.71], [-10.8, -3.06, 13.9], [-4.32, -7.64, 13.9], [0.0, 0.0, 16.06], [-10.8, -4.58, 16.06], [-10.8, -3.06, 18.22], [-4.32, -7.64, 18.22], [-8.64, 6.11, 20.38], [-10.8, -4.58, 20.38], [-10.8, -3.06, 22.54], [-4.32, -7.64, 22.54], [-4.33, -12.2, 24.66], [-10.8, -4.57, 24.7], [-10.81, -3.02, 26.88], [-4.34, -7.63, 26.82], [-4.3, -11.82, 28.53], [-10.79, -4.39, 29.1], [-4.18, 1.82, 43.39], [-8.13, -6.82, 42.83], [-5.99, 2.32, 41.44], [-7.57, -9.08, 41.23], [-5.43, 0.05, 39.87], [-9.38, -8.58, 39.28], [-6.96, 0.97, 36.3], [-3.73, 2.45, 35.72], [-5.15, 0.44, 34.37], [-8.6, -7.5, 34.16], [-5.69, 2.73, 32.8], [-6.81, -8.0, 32.2], [-7.78, -3.27, 43.39], [-7.41, 0.31, 42.83], [-9.59, -2.77, 41.44], [-6.85, -1.95, 41.23], [-9.03, -5.04, 39.87], [-8.66, -1.45, 39.28], [-10.57, -4.13, 36.28], [-7.35, -2.63, 35.71], [-8.75, -4.65, 34.36], [-7.89, -0.36, 34.14], [-9.3, -2.37, 32.76], [-6.08, -0.89, 32.2], [-1.3, -0.21, 43.39], [-5.25, -8.85, 42.83], [-3.11, 0.28, 41.44], [-4.69, -11.11, 41.23], [-2.55, -1.98, 39.87], [-6.5, -10.62, 39.28], [-4.07, -1.08, 36.32], [-0.85, 0.42, 35.69], [-2.28, -1.59, 34.36], [-5.74, -9.53, 34.14], [-2.84, 0.68, 32.79], [-3.96, -10.03, 32.18], [-4.9, -5.31, 43.39], [-4.53, -1.72, 42.83], [-6.71, -4.81, 41.44], [-3.97, -3.98, 41.23], [-6.15, -7.08, 39.87], [-5.78, -3.49, 39.28], [-7.67, -6.16, 36.32], [-4.44, -4.68, 35.71], [-5.87, -6.69, 34.37], [-5.01, -2.4, 34.16], [-6.42, -4.41, 32.83], [-3.23, -2.89, 32.19], [-7.06, 3.86, 43.39], [-11.01, -4.78, 42.83], [-8.87, 4.36, 41.44], [-10.45, -7.04, 41.23], [-8.31, 2.09, 39.87], [-12.27, -6.55, 39.28], [-1.19, -3.12, 36.29], [-6.62, 4.5, 35.69], [-8.03, 2.49, 34.34], [-11.5, -5.45, 34.11], [-8.6, 4.76, 32.75], [-9.67, -6.0, 32.2], [-10.66, -1.23, 43.39], [-1.65, -3.76, 42.83], [-3.83, -6.85, 41.44], [-9.73, 0.09, 41.23], [-11.91, -3.0, 39.87], [-2.9, -5.53, 39.28], [-4.78, -8.21, 36.31], [-10.22, -0.6, 35.68], [-11.64, -2.6, 34.34], [-2.13, -4.43, 34.11], [-3.56, -6.44, 32.75], [-8.96, 1.15, 32.19]], "largest_force_eV_per_A": 0.042}, "notes_on_the_results": {"warnings": ["The Fermi level has reached r²SCAN's own conduction band, whose carriers hold it back, so the barriers are less sure. The edges are read just behind the relaxed atoms.", "MoTe₂ has few states at its Fermi level, which its faces, strain or doping can therefore move, and it's calculated without spin–orbit coupling."]}, "run_times": ["structure search with the learned potential PET-MAD and D3 (182 atoms): 180 s on 16 vCPUs (Intel Xeon).", "r²SCAN+rVV10 potentials and edges of a bulk crystal in our DFT code (2 atoms): 6 s on 16 vCPUs (Intel Xeon).", "HSE06 band edges of a bulk crystal in our DFT code (2 atoms): 11 s on 16 vCPUs (Intel Xeon).", "r²SCAN+rVV10 relaxation of a slab in our DFT code, 5 runs (72 to 182 atoms): 113 to 1,137 s each on 16 vCPUs (AMD EPYC, Intel Xeon).", "r²SCAN+rVV10 single point of a slab in our DFT code, 2 runs (182 atoms): 565 to 833 s each on 60 vCPUs (AMD EPYC, Intel Xeon).", "r²SCAN+rVV10 single point of a slab in our DFT code, 3 runs (72 to 110 atoms): 97 to 387 s each on 16 vCPUs (AMD EPYC)."]}